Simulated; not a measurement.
{"title": "Cr dissolved in Ti₂AlN", "series": ["Cr in conducting nitrides, between the sites", "Cr in conducting nitrides, on a metal's site", "Guests in Ti₂AlN, between the sites", "Guests in Ti₂AlN, on the Al site", "Guests in Ti₂AlN, on the Ti site"], "method": "Plane-wave PAW DFT in our DFT code, in a neutral periodic cell of the ideal crystal, of fixed size, at 0 K, with no zero-point energy or spin–orbit coupling. The learned potential PET-OMat-S 1.0 proposed starting structures, and gives none of the values. r²SCAN relaxed them with quicker settings: a 2×2×2 k-mesh, a smearing of 0.2 eV, coarser grids, larger cores for a host's late metals, and plane waves that fade out around 390 eV. r²SCAN's energies are single points at those structures, on a 6×6×5 mesh (interpolated from a coarser one) with that cutoff at 510 eV and a search for lower electronic and magnetic states, and are extrapolated from a smearing of 0.1 eV to none. PBEsol, RPBE and optB86b-vdW gave single points on the coarse mesh, with spin only where r²SCAN has moments and with those structures stretched to each one's own lattice, and take r²SCAN's correction for the mesh.", "definitions": "A solution energy is that of putting one guest atom in the crystal, and is positive where that costs energy. The guest comes from body-centred cubic Cr, begun antiferromagnetic, whose atoms' moments, in μB, are 2.5 in r²SCAN, 0.0 in PBEsol, 1.4 in RPBE and 0.8 in optB86b-vdW. A removed host atom joins its own pure element (hexagonal close-packed Ti; face-centred cubic Al; N₂ gas), so energies for different sites aren't for one equilibrium. A relaxation volume is by how much the defect would swell the crystal at a fixed shape (which the bulk modulus also assumes), from the cell's pressure. The strain energy is roughly what that swelling would take off the solution energy, and hasn't been taken off.", "known_errors": "These solution energies haven't been checked against measurements. In tests, a final mesh 1.6 times as dense moved 9 solution energies by 0.03 eV on average (0.9% of their size, and 0.06 eV at most). Cells of twice the size moved 15 solution energies by 0.05 eV on average (1.4% of their size, and 0.19 eV at most). VASP in our DFT code's place moved 9 solution energies by 0.01 eV on average (0.3% of their size, and 0.03 eV at most).", "host": {"name": "Ti₂AlN", "structure": "layered MAX phase", "space_group": "P6_3/mmc (194)", "r²SCAN lattice constants, Å": [2.977, 2.977, 13.621], "r²SCAN bulk modulus, GPa": 167, "supercell": "128 sites, at least 11.91 Å from their images", "formation energy, eV per atom": {"r²SCAN": -1.3, "PBEsol": -1.29, "RPBE": -1.07, "optB86b-vdW": -1.28}, "r²SCAN mean Bader charges, e": {"Ti": 1.36, "Al": -0.84, "N": -1.88}}, "sites": {"on the Ti site": {"solution energy, eV": {"against pure Ti": {"r²SCAN": 1.82, "PBEsol": 1.86, "RPBE": 1.73, "optB86b-vdW": 1.84}}, "agreement": "r²SCAN, PBEsol, RPBE and optB86b-vdW put it from 1.73 to 1.86 eV, a spread of 7% of r²SCAN's value.", "in r²SCAN": {"guest's nearest atoms' distances, Å": {"N": [2.07, 2.08, 2.08]}, "guest's Bader charge, e": 0.62, "guest's Bader volume, Å³": 12.4, "guest's moment, μB": 2.35, "relaxation volume, Å³": -3.0, "guest's moment in the other methods, μB": {"PBEsol": 0.82, "RPBE": 1.75, "optB86b-vdW": 1.22}, "those distances in the perfect crystal, Å": {"N": [2.08, 2.08, 2.08]}, "guest's distance from the site, Å": 0.03, "largest move of a host atom, Å": 0.03, "strain energy of the fixed cell, eV": 0.0, "atoms around the guest (x y z from it, Å)": "N 0.00 1.71 1.18; N 1.48 -0.86 1.18; N -1.48 -0.86 1.18; Al 1.46 0.84 -2.20; Al 0.00 -1.69 -2.20; Al -1.46 0.84 -2.20; Ti 1.47 0.85 2.35; Ti -1.48 0.85 2.35; Ti -0.01 -1.71 2.35; Ti -1.48 2.57 0.03; Ti -2.96 0.00 0.03; Ti -1.48 -2.57 0.03; Ti 1.48 2.57 0.03; Ti 1.48 -2.57 0.03; Ti 2.97 0.00 0.03"}}, "on the Al site": {"solution energy, eV": {"against pure Al": {"r²SCAN": 1.46, "PBEsol": 1.89, "RPBE": 1.55, "optB86b-vdW": 1.81}}, "agreement": "r²SCAN, PBEsol, RPBE and optB86b-vdW put it from 1.46 to 1.89 eV, a spread of 29% of r²SCAN's value.", "in r²SCAN": {"guest's nearest atoms' distances, Å": {"Ti": [2.83, 2.83, 2.84, 2.84, 2.84, 2.84], "Al": [2.93, 2.93, 2.93, 2.93, 2.93, 2.93]}, "guest's Bader charge, e": -0.68, "guest's Bader volume, Å³": 19.5, "guest's moment, μB": 3.26, "relaxation volume, Å³": 1.1, "those distances in the perfect crystal, Å": {"Ti": [2.82, 2.82, 2.82, 2.82, 2.82, 2.82], "Al": [2.98, 2.98, 2.98, 2.98, 2.98, 2.98]}, "guest's distance from the site, Å": 0.01, "largest move of a host atom, Å": 0.05, "strain energy of the fixed cell, eV": 0.0, "atoms around the guest (x y z from it, Å)": "Ti 1.48 -0.86 2.26; Ti -1.48 -0.85 2.26; Ti -1.48 -0.85 -2.26; Ti 0.00 1.71 2.26; Ti 1.48 -0.86 -2.26; Ti 0.00 1.71 -2.26; Al 1.46 -2.54 0.00; Al 2.93 0.00 0.00; Al 1.46 2.54 0.00; Al -1.47 2.54 0.00; Al -1.47 -2.54 0.00; Al -2.93 0.00 0.00"}}, "added, as an interstitial": {"solution energy, eV": {"r²SCAN": 3.11, "PBEsol": 3.37, "RPBE": 3.1, "optB86b-vdW": 3.22}, "agreement": "r²SCAN, PBEsol, RPBE and optB86b-vdW put it from 3.10 to 3.37 eV, a spread of 9% of r²SCAN's value.", "in r²SCAN": {"form": "The guest lies off the sites, 0.86 Å from the nearest. Empty or shared site: Al (0.9 Å from the guest). An atom of Al lies off the sites, 2.29 Å from the guest.", "guest's nearest atoms' distances, Å": {"Al": [2.29, 2.42, 2.66, 2.68], "Ti": [2.54, 2.54, 2.93, 2.93]}, "guest's moment, μB": 2.93, "relaxation volume, Å³": 12.3, "guest's moment in the other methods, μB": {"PBEsol": 1.26, "RPBE": 2.09, "optB86b-vdW": 1.45}, "atoms around the guest (x y z from it, Å)": "Al 1.70 -1.52 0.00; Al -1.29 2.05 0.00; Ti -1.13 0.11 2.28; Ti -1.13 0.11 -2.28; Al -2.56 -0.73 0.00; Al 1.95 1.84 0.00; Ti 1.90 0.09 -2.22; Ti 1.90 0.09 2.22; Ti 0.40 -2.48 2.21; Ti 0.40 -2.48 -2.20; Ti 0.38 2.63 -2.20; Ti 0.38 2.63 2.20; Al -1.12 -3.31 0.00", "strain energy of the fixed cell, eV": 0.05}}}, "run_times": ["r²SCAN relaxation of the perfect supercell, in our DFT code (128 atoms): 70 s on 16 vCPUs (AMD EPYC).", "r²SCAN single points at the full cutoff, on the fine mesh with a search for lower electronic states, and on the coarse mesh, in our DFT code (128 atoms): 373 s on 32 vCPUs (AMD EPYC).", "single points in PBEsol, RPBE, optB86b-vdW, in our DFT code (128 atoms): 147 s on 8 vCPUs (AMD EPYC).", "relaxations of a reference crystal or molecule in each functional, in our DFT code, 10 runs (1 to 8 atoms): 6 to 39 s each on 8 vCPUs (AMD EPYC, Intel Xeon).", "a search for single sites' forms with the learned potential PET-OMat-S 1.0, which only proposes structures, 2 runs (128 atoms): 78 to 85 s each on 4 vCPUs (AMD EPYC).", "r²SCAN relaxations of one site, in our DFT code, 2 runs (128 atoms): 415 to 583 s each on 8 vCPUs (AMD EPYC 9755, Intel Xeon Platinum 8488C).", "r²SCAN single points at the full cutoff, on the fine mesh with a search for lower electronic states, and on the coarse mesh, in our DFT code, 6 runs (128 to 129 atoms): 32 to 42 s each on one H100.", "single points in PBEsol, RPBE, optB86b-vdW, in our DFT code, 3 runs (128 to 129 atoms): 39 to 96 s each on one H100.", "a search for forms and paths with the learned potential PET-OMat-S 1.0, which only proposes structures (129 atoms): 1,177 s on 8 vCPUs (AMD EPYC).", "a stretch of the search for the lowest path, which is many r²SCAN relaxations and elastic bands, in our DFT code (129 atoms): 929 s on one H100."]}